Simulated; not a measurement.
{"formula": "Y4Rh3Au", "space_group": "P4/mmm", "property": "Bader charges", "method": {"name": "r²SCAN, with Bader's analysis of the density", "program": "our DFT code", "known_error": "In our tests on over 100 crystals, our DFT code's and VASP's mean charges of an element differed by 0.01 e in the median, and by about 0.3 e at most, in perchlorates, where our DFT code's match a calculation with all the electrons."}, "notes": ["Sites are numbered by element in the order of the structure's list, and are given only where an element's atoms differ by 0.05 e or more.", "A Bader charge is not an oxidation state: in a salt it's usually smaller, and in an alloy it also counts how the atoms share the space.", "Our own script averages the atoms' charges, and gives any maximum of the density on a bond between two like atoms of a non-metal or metalloid to those atoms.", "Electrons between the atoms, as in an electride, count as an atom's unless the density has a maximum there.", "The values leave out spin–orbit coupling."], "values": {"mean_charges_e": {"Y": 1.64, "Rh": -1.69, "Au": -1.47}, "charges_of_unlike_sites_e": {"Rh1": -1.65, "Rh2": -1.71}, "mean_basin_volumes_Å3": {"Y": 14.8, "Rh": 26.0, "Au": 28.6}}, "structure": {"cell": {"a": 3.426, "c": 14.138}, "sites": [["Y", "2g", 0, 0, 0.1212], ["Y", "2g", 0, 0, 0.3628], ["Rh", "1c", 0.5, 0.5, 0], ["Rh", "2h", 0.5, 0.5, 0.244], ["Au", "1d", 0.5, 0.5, 0.5]], "relaxed_in": "r²SCAN", "starting_structure": "a guess, made by putting other elements into another crystal's structure, and relaxing or resizing it with learned potentials"}, "ground_state": {"method": "r²SCAN", "program": "our DFT code", "energy_above_hull_meV_per_atom": 13, "magnetic_order": "none"}, "run_times": {"this_property": ["Our DFT code, r²SCAN single point with Bader charges (8 atoms, 588 k-points): 21 s on 4 vCPUs (AMD EPYC)."]}}